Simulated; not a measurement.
{"material": "amorphous Al₆₃Si₃₇ oxynitride with 29% N", "family": "silicate, aluminate and oxynitride glasses", "design": {"Al": 63, "Mg": 0, "Sr": 0, "La": 0, "Y": 0, "Sc": 0, "Ta": 0, "Ti": 0, "nitrogen": 29}, "nominal_atomic_percent": {"Al": 25.49, "Si": 14.97, "O": 42.27, "N": 17.27}, "method": "One small cell of this glass, which a learned potential quenched from the melt. r²SCAN in the DFT code relaxed the atoms without spin, in a cell whose volume the potential had set, and HSE06 was run on the result. A gap lies between a cell's highest filled and lowest empty levels at Γ, so tail and defect states count. The formation energy is from the elements' crystals and O₂ and N₂ molecules, with no correction. The quench is many orders of magnitude faster than any real melt's, and the glass has no hydrogen or pores, so a deposited film may be denser or lighter. This composition may crystallise, unmix or lose nitrogen when it is really melted.", "check_against_measurements": "None of these values has been checked against measurements.", "atoms_in_the_cell": {"Al": 21, "N": 13, "O": 34, "Si": 11}, "shows_crystalline_order": false, "formation_energy_ev_per_atom": -2.474, "r2scan_gap_ev": 3.73, "hse06_gap_ev": 4.669, "relaxation": {"converged": true, "steps": 4, "energy_change_ev": -0.071, "largest_force_left_ev_per_angstrom": 0.048}, "structure_from_the_learned_potential": {"cubic_cell_side_angstrom": 9.742, "positions_angstrom": {"Al": [[4.678, 5.473, 0.461], [9.4, 1.812, 4.734], [0.359, 6.868, 2.024], [4.326, 2.43, 4.036], [2.25, 5.937, 9.48], [7.199, 4.103, 4.478], [5.333, 0.81, 8.471], [5.828, 3.418, 2.178], [2.321, 0.233, 5.62], [7.618, 5.101, 1.251], [1.298, 6.054, 6.504], [0.471, 0.613, 1.923], [4.701, 7.471, 7.736], [5.383, 6.148, 2.914], [2.839, 3.954, 1.955], [7.422, 2.104, 7.217], [7.576, 9.57, 3.289], [5.583, 8.598, 0.836], [0.42, 1.461, 7.196], [9.631, 2.838, 9.435], [0.275, 8.17, 7.612]], "N": [[4.096, 2.53, 2.213], [1.357, 1.856, 5.559], [6.841, 5.012, 2.908], [3.876, 1.554, 9.294], [9.15, 4.376, 0.397], [1.058, 4.536, 5.624], [0.866, 6.421, 8.328], [9.711, 6.062, 3.608], [2.909, 4.206, 0.063], [7.317, 9.329, 1.314], [6.92, 1.529, 8.922], [8.557, 6.726, 0.738], [4.454, 8.632, 6.27]], "O": [[7.019, 2.157, 1.91], [1.258, 9.541, 7.111], [9.185, 1.439, 0.718], [1.355, 3.802, 2.872], [5.574, 6.942, 1.317], [4.421, 9.586, 1.59], [5.714, 6.147, 7.222], [9.019, 2.728, 7.808], [4.143, 5.121, 2.192], [3.839, 6.59, 9.045], [2.057, 1.055, 1.635], [9.163, 0.764, 3.354], [1.379, 2.148, 8.728], [9.694, 7.289, 6.054], [2.921, 6.636, 6.334], [8.557, 1.129, 6.115], [2.338, 8.548, 4.607], [7.66, 5.8, 5.384], [5.819, 1.156, 6.746], [3.887, 1.012, 5.003], [8.879, 3.449, 4.238], [8.06, 8.061, 3.966], [8.13, 5.722, 7.95], [4.587, 6.98, 4.154], [8.892, 8.789, 8.763], [6.1, 4.42, 0.488], [3.068, 3.296, 7.219], [6.222, 0.145, 4.296], [3.381, 3.67, 4.713], [5.39, 8.77, 8.816], [5.955, 2.949, 4.087], [0.15, 8.648, 1.571], [1.817, 6.383, 1.332], [6.928, 3.76, 6.441]], "Si": [[3.56, 7.62, 5.184], [7.495, 1.276, 0.68], [0.47, 4.5, 4.015], [5.251, 0.199, 5.548], [3.627, 1.188, 1.241], [2.257, 3.348, 5.794], [2.892, 2.837, 8.778], [7.022, 5.346, 6.877], [8.567, 8.401, 0.546], [9.205, 5.738, 9.154], [8.761, 6.888, 4.726]]}}, "structure_relaxed_by_dft": {"cubic_cell_side_angstrom": 9.742, "positions_angstrom": {"Al": [[4.709, 5.462, 0.444], [9.399, 1.809, 4.738], [0.352, 6.85, 2.003], [4.314, 2.417, 4.026], [2.264, 5.942, 9.491], [7.189, 4.105, 4.484], [5.334, 0.808, 8.475], [5.824, 3.426, 2.181], [2.314, 0.219, 5.616], [7.626, 5.102, 1.258], [1.296, 6.041, 6.51], [0.473, 0.607, 1.917], [4.713, 7.482, 7.741], [5.375, 6.155, 2.917], [2.852, 3.968, 1.952], [7.41, 2.103, 7.236], [7.564, 9.577, 3.284], [5.579, 8.591, 0.85], [0.412, 1.467, 7.2], [9.627, 2.839, 9.43], [0.277, 8.163, 7.616]], "N": [[4.103, 2.538, 2.2], [1.354, 1.849, 5.567], [6.825, 4.998, 2.907], [3.87, 1.546, 9.286], [9.174, 4.385, 0.4], [1.074, 4.539, 5.611], [0.885, 6.423, 8.332], [9.703, 6.066, 3.6], [2.91, 4.206, 0.055], [7.313, 9.33, 1.317], [6.907, 1.547, 8.941], [8.554, 6.725, 0.726], [4.442, 8.637, 6.285]], "O": [[6.999, 2.139, 1.933], [1.246, 9.542, 7.113], [9.174, 1.439, 0.715], [1.358, 3.813, 2.863], [5.6, 6.938, 1.316], [4.453, 9.607, 1.611], [5.728, 6.155, 7.228], [9.008, 2.709, 7.814], [4.163, 5.127, 2.166], [3.852, 6.594, 9.05], [2.066, 1.032, 1.653], [9.168, 0.755, 3.358], [1.373, 2.162, 8.719], [9.7, 7.289, 6.044], [2.912, 6.633, 6.335], [8.546, 1.136, 6.11], [2.334, 8.537, 4.604], [7.65, 5.813, 5.386], [5.802, 1.156, 6.749], [3.876, 0.999, 4.994], [8.881, 3.446, 4.233], [8.044, 8.067, 3.967], [8.146, 5.723, 7.95], [4.575, 6.975, 4.168], [8.883, 8.792, 8.755], [6.122, 4.409, 0.48], [3.066, 3.301, 7.212], [6.207, 0.148, 4.292], [3.374, 3.662, 4.695], [5.418, 8.769, 8.831], [5.94, 2.952, 4.098], [0.148, 8.641, 1.554], [1.818, 6.391, 1.332], [6.94, 3.774, 6.44]], "Si": [[3.552, 7.62, 5.196], [7.48, 1.277, 0.697], [0.473, 4.506, 4.006], [5.236, 0.201, 5.551], [3.636, 1.193, 1.239], [2.265, 3.343, 5.784], [2.897, 2.838, 8.772], [7.032, 5.351, 6.885], [8.558, 8.402, 0.542], [9.218, 5.742, 9.154], [8.754, 6.889, 4.719]]}}, "run_times": ["a learned potential's quench at 7 K/ps in LAMMPS, 4 melts to a run, 4 runs (398 to 403 atoms): 4,226 to 6,659 s each on 4 vCPUs (AMD EPYC).", "a learned potential's quench of 6 small cells in LAMMPS (79 atoms): 363 s on 4 vCPUs (AMD EPYC).", "r²SCAN relaxation, 6 runs (77 to 79 atoms): 10 to 27 s each on 16 vCPUs (AMD EPYC, Intel Xeon).", "r²SCAN single point, 6 runs (77 to 79 atoms): 7 to 9 s each on 16 vCPUs (AMD EPYC, Intel Xeon).", "HSE06 single point, 6 runs (77 to 79 atoms): 11 to 22 s each on 16 vCPUs (AMD EPYC, Intel Xeon)."]}